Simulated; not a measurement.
{"series": "The Σ13 (510)[001] symmetric tilt boundary in C11b crystals", "what_changes": "the crystal", "about": "These values are gathered from the members' own records, and the series may have further members that aren't given here. A pair of members is compared in the methods that have both. The methods disagree on it if two put it in opposite orders, each by more than any stated margin, and it's otherwise too close to tell if one is within that margin. Signs are counted likewise. A percentage is null where the mean size is within the margin. Agreement between methods doesn't show that they're right.", "quantities": [{"quantity": "the boundary's energy, in J/m²", "methods_and_checks": ["DFT at 0 K in the DFT code, on the lowest form that a search with potentials found, but for any that was set aside. r²SCAN relaxed it, and PBEsol and RPBE are single points, scaled to their own bulk volumes. The boundary has the crystal's own composition. The parted faces keep the boundary's repeat, with no larger reconstruction, and may keep part of the boundary. A larger repeat or a further search may find a weaker cut. Our energies of conducting compounds' boundaries have no lab check, as we found no usable measurement."], "members": [{"member": "MoSi2", "r²SCAN": 1.698, "PBEsol": 1.647, "RPBE": 1.497}, {"member": "WSi2", "r²SCAN": 1.796, "PBEsol": 1.721, "RPBE": 1.566}], "agreement": {"margin": 0.02, "all methods": {"on_each_member's_sign": {"agree": 2, "disagree": 0}, "on_each_pair's_order": {"agree": 1, "disagree": 0}}, "PBEsol against r²SCAN": {"on_each_member's_sign": {"agree": 2, "disagree": 0}, "on_each_pair's_order": {"agree": 1, "disagree": 0}, "mean_difference": -0.063, "mean_absolute_difference_as_percent_of_the_mean_size": 3.6, "mean_absolute_difference_in_changes_between_members_as_percent_of_their_mean_size": 24.5}, "RPBE against r²SCAN": {"on_each_member's_sign": {"agree": 2, "disagree": 0}, "on_each_pair's_order": {"agree": 1, "disagree": 0}, "mean_difference": -0.215, "mean_absolute_difference_as_percent_of_the_mean_size": 12.3, "mean_absolute_difference_in_changes_between_members_as_percent_of_their_mean_size": 29.6}}}, {"quantity": "the work of separation, in J/m²", "methods_and_checks": ["DFT at 0 K in the DFT code, on the lowest form that a search with potentials found, but for any that was set aside. r²SCAN relaxed it, and PBEsol and RPBE are single points, scaled to their own bulk volumes. The boundary has the crystal's own composition. The parted faces keep the boundary's repeat, with no larger reconstruction, and may keep part of the boundary. A larger repeat or a further search may find a weaker cut. Our energies of conducting compounds' boundaries have no lab check, as we found no usable measurement."], "members": [{"member": "MoSi2", "r²SCAN": 3.92, "PBEsol": 4.35, "RPBE": 3.4}, {"member": "WSi2", "r²SCAN": 3.99, "PBEsol": 4.34, "RPBE": 3.43}], "agreement": {"margin": 0.04, "all methods": {"on_each_member's_sign": {"agree": 2, "disagree": 0}, "on_each_pair's_order": {"agree": 0, "disagree": 0, "too_close_to_tell": 1}}, "PBEsol against r²SCAN": {"on_each_member's_sign": {"agree": 2, "disagree": 0}, "on_each_pair's_order": {"agree": 0, "disagree": 0, "too_close_to_tell": 1}, "mean_difference": 0.39, "mean_absolute_difference_as_percent_of_the_mean_size": 9.9, "mean_absolute_difference_in_changes_between_members_as_percent_of_their_mean_size": 114.3}, "RPBE against r²SCAN": {"on_each_member's_sign": {"agree": 2, "disagree": 0}, "on_each_pair's_order": {"agree": 0, "disagree": 0, "too_close_to_tell": 1}, "mean_difference": -0.54, "mean_absolute_difference_as_percent_of_the_mean_size": 13.7, "mean_absolute_difference_in_changes_between_members_as_percent_of_their_mean_size": 57.1}}}, {"quantity": "the excess volume, in Å³/Å²", "methods_and_checks": ["DFT at 0 K in the DFT code, on the lowest form that a search with potentials found, but for any that was set aside. r²SCAN relaxed it, and PBEsol and RPBE are single points, scaled to their own bulk volumes. The boundary has the crystal's own composition. The parted faces keep the boundary's repeat, with no larger reconstruction, and may keep part of the boundary. A larger repeat or a further search may find a weaker cut. Our energies of conducting compounds' boundaries have no lab check, as we found no usable measurement."], "members": [{"member": "MoSi2", "r²SCAN": 0.2}, {"member": "WSi2", "r²SCAN": 0.19}]}]}